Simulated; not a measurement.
{"reaction": "Rh(C2H4)Cp + SiH2Cl2 → Rh(SiH2Cl)(C2H4)CpCl", "what": "Oxidative addition in the gas: the metal inserts into the Si–Cl bond of SiH2Cl2.", "abbreviations": {"Cp": "cyclopentadienyl, C5H5"}, "about": "One reaction of two uncharged molecules in the gas. The first is a precursor for atomic layer or chemical vapour deposition, a fragment of one or the product of its earlier exchanges, and the other a co-reactant, etchant, by-product or radical that it may meet. Such reactions run where doses overlap, and are only analogues of those on a surface. The reaction was listed by rule, so the same pair may react faster in another way, and its molecules may never have been made. Each is taken as a monomer, though some, such as BH3 and many of Al's, dimerise. Formulas show which atoms are joined, and no multiple bonds.", "method": {"program": "PySCF 2.15.1, in Gaussian basis sets with density fitting. Elements beyond Kr have scalar-relativistic core potentials, and lighter ones no relativity.", "search": "The learned potential OrbMol-v2 searched each molecule's shapes, conformers and spins. It sought the path from random guesses with the bonds half made, and by drawing the free molecules together, and followed each saddle down on both sides. Isomers of one complex are taken to interconvert freely.", "structures": "The lowest few forms of each molecule and the lowest path's saddles were relaxed in ωB97X-D3(BJ), in def2-TZVP with def2-SVP on C and H. So were that path's intermediates, and the reactants' complex and the deepest one where the potential binds them by over 34 kJ/mol, in one whole spin. That functional also gave the harmonic vibrations (by finite differences), the dipoles, the Mayer bond orders and the Hirshfeld charges, whose free atoms are spherical, spin-restricted Hartree–Fock ones.", "energies": "Single points on those structures in def2-TZVPD, with no counterpoise correction. ωB97M-V is the main method, and each molecule has the spin that is lowest in it. Open shells are unrestricted, and so is a singlet saddle, pair's complex or molecule with a partly filled d shell, where ωB97X-D3(BJ) finds that lower. Those states were tested for stability only in that functional, from which the others start. The d⁰ molecules of Cr, Ru and Os were tested too, unless a doubt says otherwise, but are taken as open shells only where all four functionals prefer that by 8 kJ/mol or more, since exact exchange favours it. Other singlet molecules are restricted and untested. r²SCAN has no exact exchange, and usually puts barriers too low. Spin–orbit coupling is left out, but for the levels of free O, OH and halogen atoms, which are from separate first-order PBE0 runs in our DFT code.", "thermal_terms": "Ideal gases at 1 bar, of rigid rotors with unscaled harmonic vibrations, each in one conformer. The entropy of modes under about 100 cm⁻¹ is damped by Grimme's formula. All the methods share these terms.", "rates": "Transition-state theory from the free reactants over each saddle, with Eckart's tunnelling. That is in series with their meeting, as hard spheres 5 Å across, and with the products' parting, by detailed balance with such a meeting (or for a single product, with its falling apart at kT/h). They're forward rates, in the limit of high pressure, with any complex in a steady state. An error of 10 kJ/mol changes one eightfold at 300 °C. The shared entropies' error can be tenfold too, and isn't in the spread."}, "known_errors": ["Against measurements on small molecules, ωB97M-V missed three of our five marks. Its reaction enthalpies are off by 7 kJ/mol on average (8%) in 27 cases with no transition metal, which passed, and by 20 (24%) in 14 with one, which missed. Its 16 rates of abstraction are off threefold on average, which passed. Its 12 other rates are off twentyfold, and their changes between like cases by 106%, which missed. The worst are its only two of transition metals: Ti(NMe2)4 with NH3 is ten million times too slow, for no known reason, and Fe(CO)4 with H2, which changes spin, 20,000 times too fast. Its 20 activation energies are off by 7 kJ/mol (42%), which missed. In that order CCSD(T), which lacks that Ti case, is off by 6%, 16%, elevenfold, eightfold and 21%. Four more cases have no calculated rate. Nearly all the rates are of silanes and germanes, and none is of Mo, W, Ru, Rh or Ir, nor of an exchange between centres, a silylation, an addition to an oxo or a transfer of O.", "In 47 random cases with a rate, most of them small, a separate search from other random starts gave one over ten times higher in 1 (2%), by 300,000 times, and over ten times lower in 2.", "DFT refines only the potential's lowest saddle for a stage, unless that fails. "], "molecules": {"Rh(C2H4)Cp": {"spin": "singlet", "other_spins_over_it_kJ_mol": {"triplet": {"ωB97M-V": 27.5, "PW6B95-D3(BJ)": 28.3, "PBE0-D3(BJ)": 26.4, "r²SCAN-D4": 26.0}}, "charges_e": ["Rh +0.31"], "dipole_D": 0.88, "symmetry_number": 1}, "SiH2Cl2": {"spin": "singlet", "reacting_bonds": ["Si–Cl 2.04 Å, order 1.18"], "charges_e": ["Si +0.35"], "dipole_D": 1.23, "symmetry_number": 2}, "Rh(SiH2Cl)(C2H4)CpCl": {"spin": "singlet", "reacting_bonds": ["Rh–Si 2.31 Å, order 0.79", "Rh–Cl 2.34 Å, order 0.76"], "charges_e": ["Rh +0.33"], "dipole_D": 5.09, "symmetry_number": 1}}, "the_parted_bond_in_the_product": "Si–Cl 2.69 Å, order 0.22", "reaction_enthalpy_at_298_K_kJ_mol": {"ωB97M-V": -125.7, "PW6B95-D3(BJ)": -125.9, "PBE0-D3(BJ)": -132.5, "r²SCAN-D4": -139.4, "range": "13.7 kJ/mol, 10% of their mean size", "signs": "agree"}, "of_which_zero_point_kJ_mol": 9.9, "reaction_entropy_at_298_K_J_mol_K": -178.4, "ωB97M-V_reaction_free_energy_at_1_bar_kJ_mol": {"100 °C": -58.6, "200 °C": -40.2, "300 °C": -21.9, "400 °C": -3.7}, "paths": [{"whole_spin": "singlet", "tries": 88, "path": "The lowest found. A lower one may exist.", "stages": [{"no_barrier": "On the potential the free reactants can fall together into the product with no barrier. ωB97X-D3(BJ) single points at 21 places on that approach, from +9 to -156 kJ/mol over those molecules in their lowest spins, show none over 4 kJ/mol, though one between two of them wouldn't show, and that functional and basis tend to bind more than ωB97M-V does."}], "lowest_complexes_found": [{"what": "an intermediate with both the old and the new bonds, off the path that was found", "enthalpy_over_the_free_reactants_at_298_K_kJ_mol": {"ωB97M-V": -64.4, "PW6B95-D3(BJ)": -67.5, "PBE0-D3(BJ)": -69.4, "r²SCAN-D4": -72.7, "range": "8.3 kJ/mol, 12% of their mean size", "signs": "agree"}, "entropy_at_298_K_J_mol_K": -171.6, "parting": ["Si–Cl 2.10 Å, order 0.94"], "forming": ["Rh–Si 2.77 Å, order 0.29", "Rh–Cl 2.41 Å, order 0.42"], "charge_on_the_first_reactants_atoms_e": 0.06}]}], "rates": {"no_saddle": "The methods enter only by the reaction's free energy, so their agreement says nothing of the rate's error.", "°C": [100, 200, 300, 400], "log10_rate_constant_cm3_per_molecule_and_s": {"hard spheres": [-9.6, -9.5, -9.5, -9.4]}, "ωB97M-V_log10_chance_per_collision": [0.0, 0.0, 0.0, 0.0], "ωB97M-V_limited_at_300_°C_by": "the reactants' meeting, so this is only a ceiling, and the need to line up can make the real rate far lower"}, "doubts": ["A single product has to lose its energy in collisions, so at a reactor's low pressure the rate can be far lower, or the product may fall apart in another way."], "run_times": ["search over shapes, conformers and spins, with the learned potential OrbMol-v2, 3 runs (5 to 22 atoms): 13 to 149 s each on 4 vCPUs (Intel Xeon).", "ωB97X-D3(BJ) relaxations and vibrations, and single points in four functionals, in PySCF (17 atoms): 2,237 s on 8 vCPUs (AMD EPYC).", "ωB97X-D3(BJ) relaxations and vibrations, and single points in four functionals, in PySCF (5 atoms): 66 s on 4 vCPUs (AMD EPYC).", "ωB97X-D3(BJ) relaxations and vibrations, and single points in four functionals, in PySCF (22 atoms): 2,488 s on 16 vCPUs (AMD EPYC).", "search for a reaction's path, with the learned potential OrbMol-v2 (22 atoms): 509 s on 16 vCPUs (AMD EPYC).", "ωB97X-D3(BJ) single points along a path, in PySCF (22 atoms): 1,456 s on 16 vCPUs (AMD EPYC).", "ωB97X-D3(BJ) relaxation of a complex, its vibrations, and single points in four functionals, in PySCF (22 atoms): 2,065 s on 16 vCPUs (AMD EPYC)."]}